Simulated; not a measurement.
{"material": "I4/mmm Pa(110) on Fddd SrN₆(001)", "family": "metals on semiconductors and insulators", "design": {"substrate": "SrN6", "film": "Pa", "fit": 1}, "method": "One abrupt interface between two stoichiometric slabs in vacuum, at 0 K, with the film strained to the substrate. Indices are on the axes of each space group's standard setting. Each crystal was relaxed beforehand in r²SCAN+rVV10 in VASP. The learned potential PET-MAD ranked its faces and endings, and with D3 chose the arrangement, and but for magnetic metals and some other magnets set the film's thinning and inner displacements and each slab's far face, which DFT holds as they are. r²SCAN+rVV10 in our DFT code (PAW, 480 eV, dipole correction) relaxed up to 6 Å on each side of the interface, and the same atoms of each slab alone, for up to three pairs of endings. The values are those of the pair with the highest work of separation less the cost of its two cuts, which is the potential's less what the bare slabs gain in DFT. Band edges are those of the unstrained bulk crystals in HSE06, plus any spin–orbit shift from r²SCAN in VASP, lined up by the atoms' potentials in each slab's middle, and followed to the interface along any field there.", "check_against_measurements": {"summary": "The barriers were compared with published measurements on 249 pairs, whatever face was measured and with a pair's two barriers related by its measured gap, and were 0.45 eV off for electrons and 0.53 for holes (root mean square), with the largest misses on wide gaps. Their differences between two substrates under one metal beat predicting none, though for electrons only narrowly without the gaps of over 5 eV, but those between two metals on one substrate didn't: they were 0.44 eV off against 0.38, though 70% of those measured at 0.2 eV or more had the right sign. The works were compared with those of 62 pairs, mostly from liquid drops on ceramics or glass and then raised by 28% (the median by which the solid metals' calculated surface energies exceed their liquids' measured surface tensions), and were 0.76 J/m² too high on average, most of all on nitrides, SiC and diamond, and their differences were worse than predicting none (1.04 against 0.54 J/m²). The dipole is unchecked. Where two metals' barriers were calculated to differ by 0.65 eV or more, the measured difference was typically a third of that, so a ranking of metals is the calculation's, and may not hold in real contacts. The 25 electron barriers that were calculated at 0.6 eV or less, with 1.5 eV or more for holes, were 0.5 eV too low on average. About a fifth of the library was added after this comparison: most of its magnets, ordered alloys and semimetals, every crystal of over 24 atoms, and those with Pr, Nd or a noble gas. Eleven electron barriers with those metals, seven of them Cr's, were then 0.77 eV off, or 0.43 without Cr on BN, which was 2.2 eV too low. Three more were stopped unfinished.", "properties": {"electron barrier": {"bar": "missed, with an error in a change of substrate of 0.63 eV, against a bar of 0.40 and 1.31 for predicting no change", "least_change_taken_as_resolved": "0.65 eV"}, "hole barrier": {"bar": "missed, with an error in a change of substrate of 0.80 eV, against a bar of 0.40 and 1.71 for predicting no change", "least_change_taken_as_resolved": "0.8 eV"}}, "failed": {"a barrier's change between two metals on one substrate": "an error of 0.44 eV, against a bar of 0.40 and 0.38 for predicting no change", "work of separation": "an error in a change of 1.04 J/m², against a bar of 0.45 and 0.54 for predicting no change"}}, "known_limit": "Against measurements of liquid metals on crystals with a gap, this method's works of separation did worse than predicting no change. They are those of ideal, clean faces, and can be many times the measured ones, above all on diamond, SiC and nitrides. Our DFT code often warns that a k-mesh, which is shifted off Γ, lacks the crystal's symmetry. For 107 bulk crystals with that warning, the HSE06 gaps were within 0.1 eV of VASP's. Its effect on the slabs is untested.", "warnings": ["Nothing tests how far the two crystals would react in time, or whether this interface could be grown. Other faces, endings or oxygen contents can give very different values."], "caution": "Some of these results are doubtful; see the notes after them.", "substrate": {"formula": "SrN6", "space_group": "Fddd", "lattice_lengths_A": [6.105, 11.567, 11.611], "face": "(001)", "cells_in_the_ending": 1, "outer_planes_before_relaxing": "N₃, Sr at 1.5 Å, N₆ at 2.9 Å (the cut goes through a plane of N₆, and leaves it partly filled, with N₃)", "on_the_relaxed_bare_face": "each element's outermost atom lies at a depth of 0.0 Å for N and 3.0 Å for Sr", "hse06_gap_eV": 4.91, "r2scan_rvv10_gap_without_spin_orbit_coupling_eV": 4.04, "spin_orbit_coupling_included": true, "bare_ionisation_energy_eV": 7.33, "bare_electron_affinity_eV": 2.42}, "film": {"formula": "Pa", "space_group": "I4/mmm", "lattice_lengths_A": [3.911, 3.911, 3.18], "face": "(110)", "cells_in_the_ending": 1, "outer_planes_before_relaxing": "Pa, Pa at 2.8 Å", "note": "The lattice lengths are the unstrained crystal's, and the bare levels the strained film's.", "bare_work_function_eV": 3.61}, "fit": "4 cells of Pa(110) on 1 of SrN₆(001), with [001] along [100], in 35.3 Å² and 69 atoms; the film is strained by +4.6% and −4.0% in the plane and +0.1% along its normal", "values": {"electron_barrier_eV": 1.03, "hole_barrier_eV": 3.88, "work_of_separation_J_per_m2": 3.58, "shortest_distance_across_A": 2.1, "interface_dipole_eV": 0.16}, "standard_errors": {}, "definitions": {"electron_barrier_eV": "The substrate's conduction edge less the Fermi level.", "hole_barrier_eV": "The Fermi level less the substrate's valence edge.", "work_of_separation_J_per_m2": "The energy to part the interface into two relaxed slabs, with the film still strained.", "shortest_distance_across_A": "The shortest distance between an atom of the substrate and one of the film.", "interface_dipole_eV": "How far joining raises the film's levels against the substrate's, from where a common vacuum level puts them."}, "search": ["the learned potential PET-MAD, with D3's dispersion, relaxed 32 placings of 2 pairs of endings, and has a work of separation of 3.93 J/m² for this one", "SrN₆ ends, before relaxing and in one cell of its face, in N₃, Sr at 1.5 Å, N₆ at 2.9 Å (the cut goes through a plane of N₆, and leaves it partly filled, with N₃)"], "other_endings": ["in the same DFT with SrN₆ ending in another arrangement of the same planes, which ranks 0.74 J/m² behind: electron barrier 0.46 eV, hole barrier 4.45 eV, dipole +0.01 eV and work of separation 3.02 J/m², with a bare ionisation energy of 8.05 eV for SrN₆ and Pa–N nearest across (its joined cell's furthest atom, of Pa, moved 2.52 Å; less sure, for a rearranged joined cell, the start of a reaction or of mixing and an unsettled relaxation)"], "bonding": "shortest distance across 2.10 Å (Pa–N, the film's atom first); contacts within 1.17 times their covalent radii and 0.7 Å of both atoms' shortest: Pa–N 25.5 per nm² at 2.10–2.80 Å", "structure": {"cell_A": [[6.105, 0.0, 0.0], [-3.052, 5.784, 0.0], [0.0, 0.0, 46.08]], "symbols": "N N N Sr N N N N N N Sr N N N N N N Sr N N N N N N Sr N N N N N N Sr N N N N N N Sr N N N N N N Sr N N N Pa Pa Pa Pa Pa Pa Pa Pa Pa Pa Pa Pa Pa Pa Pa Pa Pa Pa Pa Pa", "substrate_atoms": 49, "positions_from_the_learned_potential_A": [[2.06, 3.95, 6.72], [0.96, 1.89, 6.76], [1.51, 2.92, 6.75], [-0.01, 0.01, 8.18], [2.15, 0.74, 9.58], [0.9, 5.04, 9.58], [-0.0, 5.78, 9.6], [4.57, 2.89, 9.59], [-0.65, 2.13, 9.63], [3.69, 3.66, 9.6], [1.53, 2.89, 11.07], [-0.64, 3.66, 12.5], [3.69, 2.12, 12.5], [4.58, 2.89, 12.52], [6.1, 0.0, 12.52], [2.16, 5.01, 12.54], [0.89, 0.77, 12.54], [3.05, 0.0, 13.97], [5.22, 0.77, 15.41], [-2.16, 5.01, 15.41], [6.1, 0.0, 15.42], [1.53, 2.89, 15.42], [2.41, 2.12, 15.44], [0.64, 3.66, 15.44], [4.58, 2.89, 16.88], [2.41, 3.66, 18.31], [0.64, 2.12, 18.31], [1.53, 2.89, 18.33], [3.05, 0.0, 18.33], [-0.89, 5.01, 18.34], [3.94, 0.77, 18.34], [6.1, 0.0, 19.78], [2.16, 0.77, 21.21], [0.89, 5.01, 21.21], [3.05, 0.0, 21.23], [4.58, 2.89, 21.23], [-0.64, 2.12, 21.25], [3.69, 3.66, 21.25], [1.5, 2.88, 22.51], [-0.67, 3.48, 24.04], [3.55, 2.13, 24.35], [4.5, 2.8, 24.2], [5.99, 0.01, 24.34], [2.18, 5.07, 24.91], [0.67, 0.72, 23.85], [-0.34, 5.66, 25.25], [1.16, 1.03, 26.94], [-1.47, 4.24, 27.26], [-0.02, 1.69, 27.18], [1.42, 3.17, 39.36], [2.61, 3.17, 36.7], [1.49, 2.87, 33.9], [2.44, 3.67, 31.02], [2.74, 5.24, 27.55], [2.95, 0.28, 39.36], [4.14, 0.28, 36.7], [-0.04, 5.76, 33.9], [3.95, 0.69, 31.03], [4.14, 2.26, 27.89], [-1.63, 3.17, 39.36], [-0.44, 3.17, 36.7], [4.54, 2.87, 33.9], [-0.73, 3.24, 31.2], [-0.08, 5.18, 28.75], [-0.1, 0.28, 39.36], [1.09, 0.28, 36.7], [3.02, 5.76, 33.9], [0.85, 0.43, 31.11], [1.48, 2.4, 28.81]], "relaxed_positions_A": [[2.06, 3.95, 6.72], [0.96, 1.89, 6.76], [1.51, 2.92, 6.75], [-0.01, 0.01, 8.18], [2.15, 0.74, 9.58], [0.9, 5.04, 9.58], [-0.0, 5.78, 9.6], [4.57, 2.89, 9.59], [-0.65, 2.13, 9.63], [3.69, 3.66, 9.6], [1.53, 2.89, 11.07], [-0.64, 3.66, 12.5], [3.69, 2.12, 12.5], [4.58, 2.89, 12.52], [6.1, 0.0, 12.52], [2.16, 5.01, 12.54], [0.89, 0.77, 12.54], [3.05, 0.0, 13.97], [5.22, 0.77, 15.41], [-2.16, 5.01, 15.41], [6.1, 0.0, 15.42], [1.53, 2.89, 15.42], [2.41, 2.12, 15.44], [0.64, 3.66, 15.44], [4.58, 2.89, 16.88], [2.41, 3.66, 18.31], [0.64, 2.12, 18.31], [1.53, 2.89, 18.33], [3.05, 0.0, 18.33], [-0.89, 5.01, 18.34], [3.94, 0.77, 18.34], [6.1, 0.0, 19.78], [2.16, 0.77, 21.21], [0.89, 5.01, 21.21], [3.05, 0.0, 21.23], [4.58, 2.89, 21.23], [-0.64, 2.12, 21.25], [3.69, 3.66, 21.25], [1.53, 2.89, 22.68], [-0.63, 3.66, 24.09], [3.69, 2.16, 24.13], [4.58, 2.91, 24.13], [6.08, -0.01, 24.11], [2.16, 5.0, 24.16], [0.86, 0.77, 24.11], [-0.04, 5.8, 25.47], [1.91, 1.54, 27.32], [-0.92, 4.65, 27.59], [0.64, 2.07, 27.39], [-0.55, 3.14, 39.59], [0.64, 3.13, 36.94], [-0.48, 2.83, 34.14], [2.64, 4.2, 31.43], [3.38, 5.72, 28.27], [0.98, 0.24, 39.59], [2.17, 0.24, 36.94], [-2.01, 5.73, 34.14], [4.15, 1.29, 31.45], [4.84, 2.66, 28.18], [-3.6, 3.14, 39.59], [-2.41, 3.13, 36.94], [2.57, 2.83, 34.14], [-0.5, 4.09, 31.4], [0.5, 5.83, 29.03], [-2.08, 0.24, 39.59], [-0.89, 0.24, 36.94], [1.04, 5.73, 34.14], [1.03, 1.21, 31.44], [2.0, 3.0, 29.1]], "largest_force_eV_per_A": 0.466}, "notes_on_the_results": {"warnings": ["Alone, the slab of SrN₆ has states deep in its gap, as a face that isn't fully reconstructed does. Its bare levels, the dipole and the work may therefore be far from a real surface's, and so may the line-up where the crystals hardly bond.", "The joined cell has rearranged, moving an atom of N in SrN₆ by 3.3 Å and an atom of Pa in Pa by 2.5 Å, and another search could end elsewhere.", "The crystals have begun to react or mix, and the values include that. These atoms have lost at least half of their shortest bonds to their own crystal, and are bonded to the other: 1 N of SrN₆ (from N to Pa).", "Alone, the slab of SrN₆ has rearranged, moving an atom of N by 2.6 Å. Its bare levels are that slab's, and the work is measured against it.", "Relaxation hadn't settled in the joined cell (0.47 eV/Å)."]}, "run_times": ["structure search with the learned potential PET-MAD and D3 (69 atoms): 543 s on 16 vCPUs (AMD EPYC).", "r²SCAN+rVV10 potentials and edges of a bulk crystal in our DFT code (14 atoms): 7 s on 16 vCPUs (AMD EPYC).", "HSE06 band edges of a bulk crystal in our DFT code (14 atoms): 13 s on 16 vCPUs (AMD EPYC).", "r²SCAN+rVV10 relaxation of a slab in our DFT code, 7 runs (20 to 69 atoms): 545 to 6,486 s each on 16 vCPUs (AMD EPYC).", "r²SCAN+rVV10 single point of a slab in our DFT code, 3 runs (20 to 69 atoms): 135 to 1,024 s each on 16 vCPUs (AMD EPYC).", "r²SCAN+rVV10 relaxation of a slab in our DFT code, 3 runs (49 atoms): 44 to 365 s each on 16 vCPUs (AMD EPYC, Intel Xeon).", "r²SCAN+rVV10 single point of a slab in our DFT code, 2 runs (49 atoms): 36 to 56 s each on 16 vCPUs (AMD EPYC)."]}